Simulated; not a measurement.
{"formula": "V3Ru4Ge", "space_group": "R-3m", "property": "plasma frequency and Fermi velocity", "method": {"name": "r²SCAN", "program": "The DFT code and BoltzTraP2 26.3.1", "known_error": "In our tests on 28 metals, its plasma frequencies missed the measured ones by 13% in the median and were mostly too high, most of all in the magnets Fe and FeSn, at 1.7 and 2.6 times the measured."}, "notes": ["BoltzTraP2 interpolated the bands from 512 irreducible k-points. The sums over the Fermi surface are at 300 K, without spin–orbit coupling. The plasma frequency is Drude's, unscreened. All electrons are taken to have one mean free path λ, which isn't calculated. Correlations that make electrons heavier are left out.", "These are the figures of the magnetic order that is given, and can change much with that order.", "The remaining notes are on the crystal's structure and ground state.", "r²SCAN can give a metal moments that are too large, or that the real one lacks, and can choose the wrong order."], "structure": {"cell": {"a": 4.212, "c": 20.867}, "sites": [["V", "3a", 0, 0, 0], ["V", "6c", 0, 0, 0.2531], ["Ru", "6c", 0, 0, 0.1257], ["Ru", "6c", 0, 0, 0.3773], ["Ge", "3b", 0, 0, 0.5]], "relaxed_in": "r²SCAN", "starting_structure": "a guess, made by putting other elements into another crystal's structure, and relaxing or resizing it with learned potentials"}, "values": {"plasma_frequency_eV": 3.06, "rms_fermi_velocity_1e5_m_per_s": 2.54, "resistivity_times_mean_free_path_1e-16_ohm_m2": 14.4, "lowest_plasma_frequency_eV": 2.15, "highest_plasma_frequency_eV": 3.42, "resistivity_times_mean_free_path_along_best_axis_1e-16_ohm_m2": 12.0, "resistivity_times_mean_free_path_along_worst_axis_1e-16_ohm_m2": 24.5, "spin_polarisation_of_current_percent": 32}, "ground_state": {"method": "r²SCAN", "program": "dft", "energy_above_hull_meV_per_atom": 2, "magnetic_order": "ferromagnetic"}, "notes_on_the_results": {"notes": ["The plasma frequency is 3.42 eV in the ab plane and 2.15 along c, with a root mean square of 3.06.", "The resistivity times λ is 12.0 × 10⁻¹⁶ Ω m² in the ab plane and 24.5 along c, with a harmonic mean of 14.4.", "The mean plasma frequency is 2.48 eV for the majority spin and 1.78 eV for the minority spin, which add in squares. In these sums the two spins have 0.57 and 0.17 states per eV and atom, with root-mean-square velocities of 2.35 and 3.08 × 10⁵ m/s. With one relaxation time, the current's spin polarisation is 32%, in favour of the majority spin."]}, "run_times": {"this_property": ["r²SCAN single point with band energies, 5 runs (8 atoms, 864 k-points, spin-polarised): from 12 s (bands at 98 k-points) to 24 s (bands at 512 k-points) on 16 vCPUs (AMD EPYC), summing to 1.7 min.", "BoltzTraP2, band interpolation and Boltzmann transport, 3 runs (8 atoms, 10 bands): from 6 s (98 irreducible k-points) to 9 s (512 irreducible k-points) on 4 vCPUs (AMD EPYC), summing to 22 s.", "Together these used 28 vCPU-minutes."]}}